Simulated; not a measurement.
{"material": "I4/mmm La₂BiO₂(103) on F-43m AlAs(110)", "family": "metals on semiconductors and insulators", "design": {"substrate": "AlAs", "film": "La2BiO2", "fit": 1}, "method": "One abrupt interface between two stoichiometric slabs in vacuum, at 0 K, with the film strained to the substrate. Each crystal was relaxed beforehand in r²SCAN+rVV10 in VASP. The learned potential PET-MAD ranked its faces and endings, and with D3 chose the arrangement, and but for a ferromagnet set the film's thinning and inner displacements and each slab's far face, which DFT holds as they are. r²SCAN+rVV10 in our DFT code (PAW, 480 eV, dipole correction) relaxed up to 6 Å on each side of the interface, and the same atoms of each slab alone, for up to three pairs of endings. The values are those of the pair with the highest work of separation less what its two cuts cost in the potential. Band edges are those of the unstrained bulk crystals in HSE06, plus any spin–orbit shift from r²SCAN in VASP, lined up by the atoms' potentials in each slab's middle, and followed to the interface along any field there.", "check_against_measurements": {"summary": "The barriers were compared with published measurements on 249 pairs, whatever face was measured and with a pair's two barriers related by its measured gap, and were 0.45 eV off for electrons and 0.53 for holes (root mean square), with the largest misses on wide gaps. Their differences between two substrates under one metal beat predicting none, though for electrons only narrowly without the gaps of over 5 eV, but those between two metals on one substrate didn't: they were 0.44 eV off against 0.38, though 70% of those measured at 0.2 eV or more had the right sign. The works were compared with those of 62 pairs, mostly from liquid drops on ceramics or glass and then raised by 28% (the median by which the solid metals' calculated surface energies exceed their liquids' measured surface tensions), and were 0.76 J/m² too high on average, most of all on nitrides, SiC and diamond, and their differences were worse than predicting none (1.04 against 0.54 J/m²). The dipole is unchecked. Where two metals' barriers were calculated to differ by 0.65 eV or more, the measured difference was typically a third of that, so a ranking of metals is the calculation's, and may not hold in real contacts. The 25 electron barriers that were calculated at 0.6 eV or less, with 1.5 eV or more for holes, were 0.5 eV too low on average. About a fifth of the library was added after this comparison: most of its magnets, ordered alloys and semimetals, every crystal of over 24 atoms, and those with Pr, Nd or a noble gas. Eleven electron barriers with those metals, seven of them Cr's, were then 0.77 eV off, or 0.43 without Cr on BN, which was 2.2 eV too low. Three more were stopped unfinished.", "properties": {"electron barrier": {"bar": "missed, with an error in a change of substrate of 0.63 eV, against a bar of 0.40 and 1.31 for predicting no change", "least_change_taken_as_resolved": "0.65 eV"}, "hole barrier": {"bar": "missed, with an error in a change of substrate of 0.80 eV, against a bar of 0.40 and 1.71 for predicting no change", "least_change_taken_as_resolved": "0.8 eV"}}, "failed": {"a barrier's change between two metals on one substrate": "an error of 0.44 eV, against a bar of 0.40 and 0.38 for predicting no change", "work of separation": "an error in a change of 1.04 J/m², against a bar of 0.45 and 0.54 for predicting no change"}}, "known_limit": "Against measurements of liquid metals on crystals with a gap, this method's works of separation did worse than predicting no change. They are those of ideal, clean faces, and can be many times the measured ones, above all on diamond, SiC and nitrides. Our DFT code often warns that a k-mesh, which is shifted off Γ, lacks the crystal's symmetry. For 107 bulk crystals with that warning, the HSE06 gaps were within 0.1 eV of VASP's. Its effect on the slabs is untested.", "warnings": ["Nothing tests whether the two crystals would react, or whether this interface could be grown. Other faces, endings or oxygen contents can give very different values."], "substrate": {"formula": "AlAs", "space_group": "F-43m", "lattice_lengths_A": [5.667, 5.667, 5.667], "face": "(110)", "cells_in_the_ending": 1, "outer_planes_before_relaxing": "AlAs, AlAs at 2.0 Å", "hse06_gap_eV": 1.98, "spin_orbit_coupling_included": true, "bare_ionisation_energy_eV": 5.74, "bare_electron_affinity_eV": 3.76}, "film": {"formula": "La2BiO2", "space_group": "I4/mmm", "lattice_lengths_A": [4.058, 4.058, 14.129], "face": "(103)", "cells_in_the_ending": 1, "outer_planes_before_relaxing": "O, La₂Bi at 0.8 Å, O at 1.5 Å", "bare_work_function_eV": 3.42}, "fit": "3 cells of La₂BiO₂(103) on 5 of AlAs(110), with [31-1] along [1-11], in 113.6 Å² and 150 atoms; the film is strained by +3.9% and −3.7% in the plane and +0.1% along its normal", "values": {"electron_barrier_eV": 1.19, "hole_barrier_eV": 0.79, "work_of_separation_J_per_m2": 0.97, "shortest_distance_across_A": 1.79, "interface_dipole_eV": -1.54}, "standard_errors": {}, "definitions": {"electron_barrier_eV": "The substrate's conduction edge less the Fermi level.", "hole_barrier_eV": "The Fermi level less the substrate's valence edge.", "work_of_separation_J_per_m2": "The energy to part the interface into two relaxed slabs, with the film still strained.", "shortest_distance_across_A": "The shortest distance between an atom of the substrate and one of the film.", "interface_dipole_eV": "How far joining raises the film's levels against the substrate's, from where a common vacuum level puts them."}, "search": ["the learned potential PET-MAD, with D3's dispersion, relaxed 32 placings, and has a work of separation of 0.98 J/m² for this one", "AlAs ends, before relaxing and in one cell of its face, in AlAs, AlAs at 2.0 Å", "La₂BiO₂ ends, before relaxing and in one cell of its face, in O, La₂Bi at 0.8 Å, O at 1.5 Å"], "other_endings": [], "bonding": "shortest distance across 1.79 Å (O–Al, the film's atom first); contacts within 1.17 times their covalent radii and 0.7 Å of both atoms' shortest: O–Al 1.8 per nm² at 1.79–1.81 Å, Bi–Al 1.8 per nm² at 2.84–2.94 Å, La–As 5.3 per nm² at 2.96–3.69 Å, Bi–As 0.9 per nm² at 3.12 Å, La–Al 1.8 per nm² at 3.51–3.76 Å", "structure": {"cell_A": [[-8.015, 5.667, 0.0], [-4.007, -11.334, 0.0], [0.0, 0.0, 43.2]], "symbols": "Al As Al As Al As Al As Al As Al As Al As Al As Al As Al As Al As Al As Al As Al As Al As Al As Al As Al As Al As Al As Al As Al As Al As Al As Al As Al As Al As Al As Al As Al As Al As Al As Al As Al As Al As Al As Al As Al As Al As Al As Al As Al As Al As Al As Al As O La Bi La O O La Bi La O O La Bi La O O La Bi La O O La Bi La O O La Bi La O O La Bi La O O La Bi La O O La Bi La O O La Bi La O O La Bi La O O La Bi La O", "substrate_atoms": 90, "positions_from_the_learned_potential_A": [[-8.02, -6.1, 7.79], [-6.01, -1.59, 7.11], [-6.01, -2.82, 9.23], [-8.02, -4.24, 9.34], [-8.01, -5.68, 11.35], [-6.01, -1.44, 11.31], [-6.01, -2.83, 13.33], [-8.01, -4.25, 13.33], [-8.01, -5.67, 15.33], [-6.01, -1.42, 15.33], [-6.01, -2.83, 17.34], [-8.01, -4.25, 17.34], [-7.99, -5.65, 19.33], [-6.02, -1.39, 19.33], [-6.01, -2.68, 21.41], [-8.04, -4.1, 21.3], [-8.05, -6.06, 22.66], [-6.07, -1.41, 23.51], [-8.02, -0.43, 7.79], [-6.01, 4.08, 7.11], [-6.01, 2.85, 9.23], [-8.02, 1.43, 9.34], [-8.01, -0.01, 11.35], [-6.01, 4.22, 11.31], [-6.01, 2.83, 13.33], [-8.01, 1.42, 13.33], [-8.01, 0.0, 15.33], [-10.02, -7.08, 15.33], [-6.01, 2.83, 17.34], [-8.01, 1.42, 17.34], [-8.04, -0.04, 19.3], [-9.99, -7.07, 19.33], [-5.91, 2.69, 21.21], [-7.98, 1.43, 21.23], [-8.08, 0.14, 23.28], [-5.92, 3.93, 23.26], [-4.01, -6.1, 7.79], [-2.01, -1.59, 7.11], [-2.0, -2.82, 9.23], [-4.01, -4.24, 9.34], [-4.01, -5.68, 11.35], [-2.0, -1.44, 11.31], [-2.0, -2.83, 13.33], [-4.01, -4.25, 13.33], [-4.01, -5.67, 15.33], [-2.0, -1.42, 15.33], [-2.0, -2.83, 17.34], [-4.01, -4.25, 17.34], [-4.06, -5.68, 19.32], [-1.97, -1.4, 19.29], [-2.01, -2.9, 21.19], [-4.09, -4.16, 21.22], [-4.07, -5.5, 23.22], [-2.01, -1.8, 23.28], [-4.01, -0.43, 7.79], [-6.01, -7.25, 7.11], [-6.01, -8.49, 9.23], [-4.01, 1.43, 9.34], [-4.01, -0.01, 11.35], [-6.01, -7.11, 11.31], [-6.01, -8.5, 13.33], [-4.01, 1.42, 13.33], [-4.01, 0.0, 15.33], [-6.01, -7.08, 15.33], [-6.01, -8.5, 17.34], [-4.01, 1.42, 17.34], [-3.98, -0.01, 19.34], [-6.03, -7.14, 19.41], [-6.0, -8.55, 21.49], [-3.93, 1.28, 21.42], [-3.83, -0.2, 23.44], [-6.04, -7.01, 23.47], [-8.02, 5.24, 7.79], [-10.02, -1.59, 7.11], [-10.02, -2.82, 9.23], [-4.01, -9.91, 9.34], [-8.01, 5.65, 11.35], [-10.02, -1.44, 11.31], [-10.02, -2.83, 13.33], [-4.01, -9.92, 13.33], [-4.01, -11.33, 15.33], [-10.02, -1.42, 15.33], [-10.02, -2.83, 17.34], [-4.01, -9.92, 17.34], [-12.0, -5.64, 19.39], [-10.07, -1.43, 19.33], [-10.12, -2.77, 21.38], [-4.0, -9.99, 21.52], [-8.01, 5.24, 23.3], [-10.11, -1.23, 23.2], [-8.05, 1.23, 36.09], [-2.13, -3.66, 35.32], [-4.32, -0.6, 35.41], [-6.53, 2.81, 35.39], [-8.62, 3.59, 34.57], [-2.51, -3.5, 33.04], [-3.31, 1.1, 32.31], [-6.8, 0.51, 32.33], [-0.99, -1.92, 32.2], [-3.1, -1.1, 31.49], [-3.8, 1.3, 30.0], [-5.93, 2.16, 29.23], [-1.37, -3.67, 29.03], [-3.63, -0.85, 29.14], [-5.8, -0.03, 28.46], [-6.38, 2.48, 26.72], [-8.5, 3.16, 25.88], [-4.12, -4.06, 25.61], [-6.13, 0.19, 26.12], [-8.16, 0.89, 24.93], [-10.72, -6.32, 36.09], [-0.8, 0.12, 35.32], [-6.99, -8.16, 35.41], [-9.21, -4.74, 35.39], [-11.29, -3.97, 34.57], [-1.18, 0.28, 33.04], [-5.99, -6.45, 32.31], [-9.47, -7.05, 32.33], [-3.67, -9.47, 32.2], [-5.77, -8.66, 31.49], [-6.48, -6.23, 29.99], [-8.58, -5.47, 29.22], [-8.2, 5.02, 29.11], [-6.28, -8.47, 29.21], [-8.35, -7.67, 28.43], [-9.0, -5.43, 26.83], [-11.17, -4.38, 26.4], [-2.92, 0.76, 26.01], [-8.54, -7.59, 26.07], [-7.77, 5.28, 25.08], [-9.38, -2.54, 36.09], [-3.47, -7.44, 35.32], [-5.66, -4.38, 35.41], [-7.87, -0.96, 35.39], [-9.95, -0.19, 34.57], [-3.85, -7.28, 33.04], [-4.65, -2.68, 32.31], [-8.14, -3.27, 32.33], [-2.33, -5.7, 32.2], [-4.44, -4.88, 31.49], [-5.15, -2.46, 29.95], [-7.28, -1.66, 29.24], [-2.88, -7.7, 29.1], [-4.93, -4.66, 29.17], [-7.07, -3.88, 28.37], [-7.58, -1.49, 26.88], [-9.68, -0.77, 26.11], [-4.98, -6.93, 26.38], [-7.5, -3.69, 26.05], [-9.6, -2.99, 25.72]], "relaxed_positions_A": [[-8.02, -6.1, 7.79], [-6.01, -1.59, 7.11], [-6.01, -2.82, 9.23], [-8.02, -4.24, 9.34], [-8.01, -5.68, 11.35], [-6.01, -1.44, 11.31], [-6.01, -2.83, 13.33], [-8.01, -4.25, 13.33], [-8.01, -5.67, 15.33], [-6.01, -1.42, 15.33], [-6.01, -2.83, 17.34], [-8.01, -4.25, 17.34], [-7.99, -5.65, 19.33], [-6.02, -1.39, 19.32], [-6.01, -2.68, 21.39], [-8.05, -4.1, 21.31], [-8.07, -6.05, 22.67], [-6.07, -1.41, 23.51], [-8.02, -0.43, 7.79], [-6.01, 4.08, 7.11], [-6.01, 2.85, 9.23], [-8.02, 1.43, 9.34], [-8.01, -0.01, 11.35], [-6.01, 4.22, 11.31], [-6.01, 2.83, 13.33], [-8.01, 1.42, 13.33], [-8.01, 0.0, 15.33], [-10.02, -7.08, 15.33], [-6.01, 2.83, 17.34], [-8.01, 1.42, 17.34], [-8.04, -0.03, 19.32], [-9.99, -7.06, 19.32], [-5.91, 2.71, 21.19], [-7.98, 1.44, 21.25], [-8.06, 0.13, 23.29], [-5.92, 3.93, 23.26], [-4.01, -6.1, 7.79], [-2.01, -1.59, 7.11], [-2.0, -2.82, 9.23], [-4.01, -4.24, 9.34], [-4.01, -5.68, 11.35], [-2.0, -1.44, 11.31], [-2.0, -2.83, 13.33], [-4.01, -4.25, 13.33], [-4.01, -5.67, 15.33], [-2.0, -1.42, 15.33], [-2.0, -2.83, 17.34], [-4.01, -4.25, 17.34], [-4.06, -5.68, 19.33], [-1.97, -1.4, 19.29], [-2.01, -2.88, 21.22], [-4.09, -4.16, 21.24], [-4.08, -5.49, 23.27], [-2.03, -1.77, 23.32], [-4.01, -0.43, 7.79], [-6.01, -7.25, 7.11], [-6.01, -8.49, 9.23], [-4.01, 1.43, 9.34], [-4.01, -0.01, 11.35], [-6.01, -7.11, 11.31], [-6.01, -8.5, 13.33], [-4.01, 1.42, 13.33], [-4.01, 0.0, 15.33], [-6.01, -7.08, 15.33], [-6.01, -8.5, 17.34], [-4.01, 1.42, 17.34], [-3.98, -0.01, 19.34], [-6.02, -7.14, 19.42], [-6.02, -8.54, 21.5], [-3.94, 1.29, 21.42], [-3.83, -0.16, 23.47], [-6.06, -7.0, 23.52], [-8.02, 5.24, 7.79], [-10.02, -1.59, 7.11], [-10.02, -2.82, 9.23], [-4.01, -9.91, 9.34], [-8.01, 5.65, 11.35], [-10.02, -1.44, 11.31], [-10.02, -2.83, 13.33], [-4.01, -9.92, 13.33], [-4.01, -11.33, 15.33], [-10.02, -1.42, 15.33], [-10.02, -2.83, 17.34], [-4.01, -9.92, 17.34], [-12.01, -5.63, 19.4], [-10.06, -1.43, 19.32], [-10.12, -2.77, 21.37], [-4.01, -9.98, 21.55], [-8.0, 5.23, 23.33], [-10.1, -1.21, 23.18], [-8.09, 1.23, 36.13], [-2.17, -3.67, 35.36], [-4.36, -0.6, 35.45], [-6.57, 2.81, 35.43], [-8.66, 3.58, 34.61], [-2.55, -3.5, 33.08], [-3.35, 1.1, 32.35], [-6.84, 0.5, 32.37], [-1.03, -1.92, 32.24], [-3.14, -1.11, 31.52], [-3.82, 1.3, 30.02], [-5.94, 2.14, 29.23], [-1.38, -3.68, 29.07], [-3.63, -0.86, 29.18], [-5.8, -0.05, 28.46], [-6.38, 2.45, 26.72], [-8.52, 3.13, 25.89], [-4.04, -4.02, 25.69], [-6.11, 0.17, 26.11], [-8.15, 0.89, 24.93], [-10.76, -6.33, 36.13], [-0.84, 0.11, 35.36], [-7.03, -8.16, 35.45], [-9.24, -4.74, 35.43], [-11.33, -3.97, 34.61], [-1.21, 0.28, 33.08], [-6.02, -6.46, 32.35], [-9.51, -7.05, 32.37], [-3.71, -9.48, 32.24], [-5.81, -8.66, 31.52], [-6.49, -6.25, 30.0], [-8.58, -5.48, 29.22], [-8.18, 4.97, 29.13], [-6.29, -8.48, 29.22], [-8.37, -7.67, 28.45], [-8.98, -5.43, 26.83], [-11.19, -4.36, 26.41], [-2.84, 0.76, 26.08], [-8.56, -7.58, 26.07], [-7.75, 5.28, 25.1], [-9.42, -2.55, 36.13], [-3.51, -7.44, 35.36], [-5.69, -4.38, 35.45], [-7.91, -0.97, 35.43], [-9.99, -0.19, 34.61], [-3.89, -7.28, 33.08], [-4.69, -2.68, 32.35], [-8.17, -3.28, 32.37], [-2.37, -5.7, 32.24], [-4.48, -4.89, 31.52], [-5.16, -2.47, 29.95], [-7.28, -1.68, 29.25], [-2.85, -7.69, 29.16], [-4.95, -4.67, 29.2], [-7.08, -3.88, 28.39], [-7.58, -1.49, 26.89], [-9.68, -0.78, 26.08], [-4.94, -6.95, 26.43], [-7.48, -3.7, 26.05], [-9.59, -3.01, 25.71]], "largest_force_eV_per_A": 0.027}, "run_times": ["structure search with the learned potential PET-MAD and D3 (150 atoms): 177 s on 16 vCPUs (Intel Xeon).", "r²SCAN+rVV10 potentials and edges of a bulk crystal in our DFT code (2 atoms): 4 s on 16 vCPUs (AMD EPYC).", "HSE06 band edges of a bulk crystal in our DFT code (2 atoms): 6 s on 16 vCPUs (AMD EPYC).", "r²SCAN+rVV10 relaxation of a slab in our DFT code, 3 runs (60 to 150 atoms): 44 to 334 s each on 16 vCPUs (AMD EPYC, Intel Xeon).", "r²SCAN+rVV10 single point of a slab in our DFT code, 3 runs (60 to 150 atoms): 77 to 361 s each on 16 vCPUs (AMD EPYC)."]}